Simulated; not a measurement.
{"material": "F-43m CdS(111)A on Fm-3m Be₂C(111)", "family": "junctions of semiconductors and insulators", "design": {"substrate": "Be2C", "film": "CdS F-43m", "fit": 1}, "method": "One abrupt interface between two stoichiometric slabs in vacuum, at 0 K, with the film strained to the substrate. Indices are on the axes of each space group's standard setting. Each crystal was relaxed beforehand in r²SCAN+rVV10 in VASP. The learned potential PET-MAD ranked its faces and endings, and with D3 chose the arrangement, and but for magnetic metals and some other magnets set the film's thinning and inner displacements and each slab's far face, which DFT holds as they are. r²SCAN+rVV10 in our DFT code (PAW, 480 eV, dipole correction) relaxed up to 6 Å on each side of the interface, and the same atoms of each slab alone, for up to three pairs of endings. The values are those of the pair with the highest work of separation less the cost of its two cuts, which is the potential's less what the bare slabs gain in DFT. Band edges are those of the unstrained bulk crystals in HSE06, plus any spin–orbit shift from r²SCAN in VASP, lined up by the atoms' potentials in each slab's middle, and followed to the interface along any field there.", "check_against_measurements": {"summary": "The valence offsets were compared with published measurements on 103 pairs, whatever face was measured, and the conduction offsets on 40, many of them derived from measured gaps. They were 0.91 and 0.93 eV off (root mean square). Half of the valence offsets were within 0.38 eV, but 19 missed by over 1 eV, and the worst by 3.9 eV. Sorted afterwards, those with a face that is said to be made neutral by a partly filled plane, or with a warning of a field, did no better than predicting no change, and those with a gap of over 6 eV were about 1.2 eV off. The work and the dipole are unchecked. About a fifth of the library was added after this comparison: most of its magnets, ordered alloys and semimetals, every crystal of over 24 atoms, and those with Pr, Nd or a noble gas.", "properties": {"valence offset": {"bar": "missed, with a mean error in a change of 0.92 eV, against a bar of 0.35 and 1.76 for predicting no change", "least_change_taken_as_resolved": "0.95 eV"}, "conduction offset": {"bar": "missed, with a mean error in a change of 0.70 eV, against a bar of 0.35 and 1.42 for predicting no change", "least_change_taken_as_resolved": "0.95 eV"}}}, "known_limit": "Our DFT code often warns that a k-mesh, which is shifted off Γ, lacks the crystal's symmetry. For 107 bulk crystals with that warning, the HSE06 gaps were within 0.1 eV of VASP's. Its effect on the slabs is untested.", "warnings": ["Nothing tests how far the two crystals would react in time, or whether this interface could be grown. Other faces, endings or oxygen contents can give very different values."], "caution": "Some of these results are doubtful; see the notes after them.", "substrate": {"formula": "Be2C", "space_group": "Fm-3m", "lattice_lengths_A": [4.325, 4.325, 4.325], "face": "(111)", "cells_in_the_ending": 1, "outer_planes_before_relaxing": "Be, C at 0.6 Å, Be at 1.2 Å, Be at 2.5 Å", "on_the_relaxed_bare_face": "each element's outermost atom lies at a depth of 0.0 Å for Be and 0.5 Å for C", "hse06_gap_eV": 1.91, "r2scan_rvv10_gap_without_spin_orbit_coupling_eV": 1.5, "spin_orbit_coupling_included": false, "bare_ionisation_energy_eV": 3.9, "bare_electron_affinity_eV": 1.99}, "film": {"formula": "CdS", "space_group": "F-43m", "lattice_lengths_A": [5.862, 5.862, 5.862], "face": "(111)A", "cells_in_the_ending": 4, "outer_planes_before_relaxing": "Cd₃, S₄ at 0.8 Å", "on_the_relaxed_bare_face": "each element's outermost atom lies at a depth of 0.0 Å for Cd and 0.1 Å for S", "note": "The lattice lengths are the unstrained crystal's, and the bare levels the strained film's.", "hse06_gap_eV": 2.11, "r2scan_rvv10_gap_without_spin_orbit_coupling_eV": 1.5, "spin_orbit_coupling_included": true, "bare_ionisation_energy_eV": 5.83, "bare_electron_affinity_eV": 3.72}, "fit": "4 cells of CdS(111)A on 7 of Be₂C(111), with [1-10] along [2-31], in 56.7 Å² and 224 atoms; the film is strained by −2.4% and −2.4% in the plane and +2.2% along its normal", "values": {"valence_offset_eV": -1.63, "conduction_offset_eV": -1.43, "work_of_separation_J_per_m2": 0.6, "shortest_distance_across_A": 2.54, "interface_dipole_eV": 0.31, "alignment": "staggered (type II), with the lower conduction edge in CdS and the higher valence edge in Be₂C"}, "standard_errors": {"valence_offset_eV": 0.2, "conduction_offset_eV": 0.2, "interface_dipole_eV": 0.2}, "definitions": {"valence_offset_eV": "The film's valence edge less the substrate's.", "conduction_offset_eV": "The film's conduction edge less the substrate's.", "work_of_separation_J_per_m2": "The energy to part the interface into two relaxed slabs, with the film still strained.", "shortest_distance_across_A": "The shortest distance between an atom of the substrate and one of the film.", "interface_dipole_eV": "How far joining raises the film's levels against the substrate's, from where a common vacuum level puts them.", "standard_errors": "Rough allowances for tied endings, a field in a slab, charge in r²SCAN's bands or a semimetal's gap on the k-mesh. They aren't statistical, and leave out the method's own error."}, "search": ["the learned potential PET-MAD, with D3's dispersion, relaxed 32 placings of 2 pairs of endings, and has a work of separation of 0.68 J/m² for this one", "Be₂C ends, before relaxing and in one cell of its face, in Be, C at 0.6 Å, Be at 1.2 Å, Be at 2.5 Å", "CdS(111)A is made neutral by a partly filled outer plane, and ends, before relaxing and in 4 cells of its face, in Cd₃, S₄ at 0.8 Å"], "other_endings": ["in the same DFT with CdS ending in S, Cd₄ at 2.5 Å, which ranks 0.29 J/m² behind: valence offset −1.95 eV, conduction offset −1.75 eV, dipole +0.75 eV and work of separation 0.41 J/m², with a bare ionisation energy of 6.60 eV for CdS and S–Be nearest across (its joined cell's furthest atom, of S, moved 2.59 Å; less sure, for a field in a slab, charge in r²SCAN's own bands, a rearranged joined cell and a rearranged bare slab)"], "bonding": "shortest distance across 2.54 Å (S–Be, the film's atom first); contacts within 1.17 times their covalent radii and 0.7 Å of both atoms' shortest: Cd–Be 5.3 per nm² at 2.60–2.61 Å", "structure": {"cell_A": [[-1.529, 7.946, 0.0], [-6.117, -5.297, 0.0], [0.0, 0.0, 56.0]], "symbols": "Be C Be Be C Be Be C Be Be C Be Be C Be Be C Be Be C Be Be C Be Be C Be Be C Be Be C Be Be C Be Be C Be Be C Be Be C Be Be C Be Be C Be Be C Be Be C Be Be C Be Be C Be Be C Be Be C Be Be C Be Be C Be Be C Be Be C Be Be C Be Be C Be Be C Be Be C Be Be C Be Be C Be Be C Be Be C Be Be C Be Be C Be Be C Be Be C Be Be C Be Be C Be Be C Be Be C Be Be C Be Be C Be Be C Be Be C Be Be C Be Be C Be Be C Be Be C Be Be C Be Be C Be Be C Be Be C Be Be C Be Cd S S S S Cd Cd Cd Cd S S S S Cd Cd Cd Cd S S S S Cd Cd Cd Cd S S S S Cd Cd Cd Cd S S S S Cd Cd Cd Cd S S S S Cd Cd Cd Cd S S S S Cd Cd Cd", "substrate_atoms": 168, "positions_from_the_learned_potential_A": [[-3.06, -1.76, 6.59], [-4.59, -0.88, 7.06], [-3.06, 5.3, 7.68], [-4.59, -0.88, 8.94], [-4.59, -2.65, 9.57], [-3.06, -1.77, 10.18], [-4.59, -2.65, 11.42], [-3.06, -1.77, 12.05], [-4.59, -0.88, 12.67], [-3.06, -1.77, 13.92], [-4.59, -0.88, 14.54], [-4.59, -2.65, 15.17], [-4.59, -0.88, 16.42], [-4.59, -2.65, 17.04], [-3.06, -1.77, 17.67], [-4.59, -2.65, 18.91], [-3.06, -1.77, 19.54], [-4.59, -0.88, 20.16], [-3.06, -1.76, 21.41], [-4.6, -0.88, 22.01], [-4.59, -2.65, 22.63], [-4.61, -0.83, 23.9], [-4.59, -2.65, 24.44], [-3.12, -1.74, 24.9], [-4.59, 0.88, 6.59], [-6.12, 1.77, 7.06], [-3.06, 0.0, 7.68], [-6.12, 1.77, 8.94], [-6.12, 0.0, 9.57], [-4.59, 0.88, 10.18], [-6.12, 0.0, 11.42], [-4.59, 0.88, 12.05], [-6.12, 1.77, 12.67], [-4.59, 0.88, 13.92], [-6.12, 1.77, 14.54], [-6.12, 0.0, 15.17], [-6.12, 1.77, 16.42], [-6.12, 0.0, 17.04], [-4.59, 0.88, 17.67], [-6.12, 0.0, 18.91], [-4.59, 0.88, 19.54], [-6.12, 1.77, 20.16], [-4.59, 0.88, 21.4], [-6.11, 1.76, 22.03], [-6.14, -0.02, 22.64], [-6.05, 1.73, 23.94], [-6.14, -0.03, 24.58], [-4.55, 0.94, 25.25], [-1.53, 0.88, 6.59], [-3.06, 1.77, 7.06], [-6.12, -5.3, 7.68], [-3.06, 1.77, 8.94], [-3.06, 0.0, 9.57], [-1.53, 0.88, 10.18], [-3.06, 0.0, 11.42], [-1.53, 0.88, 12.05], [-3.06, 1.77, 12.67], [-1.53, 0.88, 13.92], [-3.06, 1.77, 14.54], [-3.06, 0.0, 15.17], [-3.06, 1.77, 16.42], [-3.06, 0.0, 17.04], [-1.53, 0.88, 17.67], [-3.06, 0.0, 18.91], [-1.53, 0.88, 19.54], [-3.06, 1.77, 20.16], [-1.53, 0.88, 21.4], [-3.06, 1.76, 22.01], [-3.07, 0.01, 22.65], [-3.06, 1.76, 23.93], [-3.08, 0.01, 24.52], [-1.6, 0.89, 25.25], [-3.06, 3.53, 6.59], [-4.59, 4.42, 7.06], [-1.53, 2.65, 7.68], [-4.59, 4.42, 8.94], [-4.59, 2.65, 9.57], [-3.06, 3.53, 10.18], [-4.59, 2.65, 11.42], [-3.06, 3.53, 12.05], [-4.59, 4.41, 12.67], [-3.06, 3.53, 13.92], [-4.59, 4.41, 14.54], [-4.59, 2.65, 15.17], [-4.59, 4.41, 16.42], [-4.59, 2.65, 17.04], [-3.06, 3.53, 17.67], [-4.59, 2.65, 18.91], [-3.06, 3.53, 19.54], [-4.59, 4.41, 20.16], [-3.06, 3.53, 21.4], [-4.58, 4.42, 22.01], [-4.57, 2.65, 22.65], [-4.53, 4.4, 23.9], [-4.57, 2.66, 24.52], [-3.03, 3.47, 25.25], [-6.12, 3.53, 6.59], [-6.12, -3.53, 7.06], [-4.59, 2.65, 7.68], [-6.12, -3.53, 8.94], [-6.12, -5.3, 9.57], [-6.12, 3.53, 10.18], [-0.0, 0.0, 11.42], [-6.12, 3.53, 12.05], [-6.12, -3.53, 12.67], [-6.12, 3.53, 13.92], [-6.12, -3.53, 14.54], [-0.0, 0.0, 15.17], [-6.12, -3.53, 16.42], [-0.0, 0.0, 17.04], [-6.12, 3.53, 17.67], [-0.0, 0.0, 18.91], [-6.12, 3.53, 19.54], [-6.12, -3.53, 20.16], [-6.11, 3.53, 21.41], [-6.12, -3.54, 22.01], [-7.62, 2.63, 22.64], [-6.16, -3.58, 23.9], [-7.61, 2.64, 24.57], [-6.07, 3.57, 24.9], [-6.12, -1.76, 6.59], [-1.53, 4.42, 7.06], [-4.59, -2.65, 7.68], [-1.53, 4.42, 8.94], [-1.53, 2.65, 9.57], [-6.12, -1.77, 10.18], [-1.53, 2.65, 11.42], [-6.12, -1.77, 12.05], [-1.53, 4.41, 12.67], [-6.12, -1.77, 13.92], [-1.53, 4.41, 14.54], [-1.53, 2.65, 15.17], [-1.53, 4.41, 16.42], [-1.53, 2.65, 17.04], [-6.12, -1.77, 17.67], [-1.53, 2.65, 18.91], [-6.12, -1.77, 19.54], [-1.53, 4.41, 20.16], [-6.12, -1.77, 21.41], [-1.54, 4.42, 22.03], [-1.54, 2.63, 22.65], [-1.59, 4.37, 23.94], [-1.53, 2.62, 24.52], [-6.11, -1.83, 24.9], [-1.53, 6.18, 6.59], [-1.53, -0.88, 7.06], [-6.12, 0.0, 7.68], [-1.53, -0.88, 8.94], [-3.06, 5.3, 9.57], [-1.53, 6.18, 10.18], [-3.06, 5.3, 11.42], [-1.53, 6.18, 12.05], [-1.53, -0.88, 12.67], [-1.53, 6.18, 13.92], [-1.53, -0.88, 14.54], [-3.06, 5.3, 15.17], [-1.53, -0.88, 16.42], [-3.06, 5.3, 17.04], [-1.53, 6.18, 17.67], [-3.06, 5.3, 18.91], [-1.53, 6.18, 19.54], [-1.53, -0.88, 20.16], [-1.53, 6.18, 21.41], [-1.52, -0.88, 22.03], [-3.06, 5.33, 22.64], [-1.54, -0.81, 23.94], [-3.07, 5.33, 24.58], [-1.53, 6.18, 24.96], [-4.6, 3.5, 49.41], [-5.34, 1.37, 48.39], [-4.54, -2.73, 48.4], [-1.54, -0.01, 48.56], [-2.38, 3.94, 48.39], [-2.95, 1.61, 47.37], [-3.78, 5.9, 47.38], [-7.07, 3.03, 47.38], [-6.12, -0.91, 47.64], [-3.06, 1.76, 44.88], [-3.82, 5.74, 44.88], [-6.89, 3.08, 44.88], [-6.12, -0.89, 45.05], [-0.77, 2.2, 44.0], [-1.53, 6.17, 44.0], [-4.59, 3.52, 44.0], [-3.82, -0.45, 44.0], [-0.76, 2.2, 41.47], [-1.53, 6.17, 41.47], [-4.59, 3.52, 41.47], [-3.82, -0.45, 41.47], [-4.59, -2.66, 40.54], [-5.35, 1.32, 40.54], [-2.29, 3.97, 40.54], [-1.53, -0.01, 40.54], [-4.59, -2.66, 38.01], [-5.35, 1.32, 38.01], [-2.29, 3.97, 38.01], [-1.53, -0.01, 38.01], [-3.82, 5.73, 37.08], [-3.06, 1.76, 37.08], [-6.12, -0.89, 37.08], [-6.88, 3.08, 37.08], [-3.82, 5.73, 34.55], [-3.06, 1.76, 34.55], [-6.12, -0.89, 34.55], [-6.88, 3.08, 34.55], [-1.53, 6.17, 33.62], [-0.77, 2.2, 33.62], [-3.82, -0.45, 33.62], [-4.59, 3.52, 33.62], [-1.53, 6.18, 31.0], [-0.79, 2.26, 31.1], [-3.76, -0.43, 31.11], [-4.62, 3.48, 31.1], [-5.3, 1.26, 30.15], [-4.58, -2.64, 30.32], [-1.5, 0.08, 30.15], [-2.37, 3.95, 30.15], [-5.06, 1.38, 27.59], [-4.57, -2.63, 27.81], [-1.71, 0.24, 27.58], [-2.39, 3.7, 27.59], [-3.64, 5.77, 27.25], [-6.93, 2.96, 27.27], [-6.21, -0.75, 27.26]], "relaxed_positions_A": [[-3.06, -1.76, 6.59], [-4.59, -0.88, 7.06], [-3.06, 5.3, 7.68], [-4.59, -0.88, 8.94], [-4.59, -2.65, 9.57], [-3.06, -1.77, 10.18], [-4.59, -2.65, 11.42], [-3.06, -1.77, 12.05], [-4.59, -0.88, 12.67], [-3.06, -1.77, 13.92], [-4.59, -0.88, 14.54], [-4.59, -2.65, 15.17], [-4.59, -0.88, 16.42], [-4.59, -2.65, 17.04], [-3.06, -1.77, 17.67], [-4.59, -2.65, 18.91], [-3.06, -1.77, 19.54], [-4.59, -0.88, 20.16], [-3.06, -1.76, 21.41], [-4.6, -0.87, 22.02], [-4.59, -2.65, 22.64], [-4.6, -0.84, 23.91], [-4.59, -2.65, 24.45], [-3.12, -1.74, 24.94], [-4.59, 0.88, 6.59], [-6.12, 1.77, 7.06], [-3.06, 0.0, 7.68], [-6.12, 1.77, 8.94], [-6.12, 0.0, 9.57], [-4.59, 0.88, 10.18], [-6.12, 0.0, 11.42], [-4.59, 0.88, 12.05], [-6.12, 1.77, 12.67], [-4.59, 0.88, 13.92], [-6.12, 1.77, 14.54], [-6.12, 0.0, 15.17], [-6.12, 1.77, 16.42], [-6.12, 0.0, 17.04], [-4.59, 0.88, 17.67], [-6.12, 0.0, 18.91], [-4.59, 0.88, 19.54], [-6.12, 1.77, 20.16], [-4.59, 0.88, 21.41], [-6.11, 1.76, 22.05], [-6.14, -0.01, 22.64], [-6.06, 1.74, 23.96], [-6.13, -0.03, 24.6], [-4.55, 0.93, 25.22], [-1.53, 0.88, 6.59], [-3.06, 1.77, 7.06], [-6.12, -5.3, 7.68], [-3.06, 1.77, 8.94], [-3.06, 0.0, 9.57], [-1.53, 0.88, 10.18], [-3.06, 0.0, 11.42], [-1.53, 0.88, 12.05], [-3.06, 1.77, 12.67], [-1.53, 0.88, 13.92], [-3.06, 1.77, 14.54], [-3.06, 0.0, 15.17], [-3.06, 1.77, 16.42], [-3.06, 0.0, 17.04], [-1.53, 0.88, 17.67], [-3.06, 0.0, 18.91], [-1.53, 0.88, 19.54], [-3.06, 1.77, 20.16], [-1.53, 0.88, 21.41], [-3.06, 1.77, 22.02], [-3.07, 0.01, 22.66], [-3.06, 1.77, 23.94], [-3.08, 0.01, 24.54], [-1.58, 0.89, 25.22], [-3.06, 3.53, 6.59], [-4.59, 4.42, 7.06], [-1.53, 2.65, 7.68], [-4.59, 4.42, 8.94], [-4.59, 2.65, 9.57], [-3.06, 3.53, 10.18], [-4.59, 2.65, 11.42], [-3.06, 3.53, 12.05], [-4.59, 4.41, 12.67], [-3.06, 3.53, 13.92], [-4.59, 4.41, 14.54], [-4.59, 2.65, 15.17], [-4.59, 4.41, 16.42], [-4.59, 2.65, 17.04], [-3.06, 3.53, 17.67], [-4.59, 2.65, 18.91], [-3.06, 3.53, 19.54], [-4.59, 4.41, 20.16], [-3.06, 3.53, 21.41], [-4.57, 4.42, 22.02], [-4.57, 2.65, 22.66], [-4.54, 4.4, 23.92], [-4.57, 2.66, 24.53], [-3.04, 3.48, 25.22], [-6.12, 3.53, 6.59], [-6.12, -3.53, 7.06], [-4.59, 2.65, 7.68], [-6.12, -3.53, 8.94], [-6.12, -5.3, 9.57], [-6.12, 3.53, 10.18], [0.0, 0.0, 11.42], [-6.12, 3.53, 12.05], [-6.12, -3.53, 12.67], [-6.12, 3.53, 13.92], [-6.12, -3.53, 14.54], [0.0, 0.0, 15.17], [-6.12, -3.53, 16.42], [0.0, 0.0, 17.04], [-6.12, 3.53, 17.67], [0.0, 0.0, 18.91], [-6.12, 3.53, 19.54], [-6.12, -3.53, 20.16], [-6.11, 3.53, 21.41], [-6.12, -3.55, 22.02], [-7.62, 2.64, 22.64], [-6.15, -3.57, 23.91], [-7.61, 2.65, 24.6], [-6.06, 3.57, 24.93], [-6.12, -1.76, 6.59], [-1.53, 4.42, 7.06], [-4.59, -2.65, 7.68], [-1.53, 4.42, 8.94], [-1.53, 2.65, 9.57], [-6.12, -1.77, 10.18], [-1.53, 2.65, 11.42], [-6.12, -1.77, 12.05], [-1.53, 4.41, 12.67], [-6.12, -1.77, 13.92], [-1.53, 4.41, 14.54], [-1.53, 2.65, 15.17], [-1.53, 4.41, 16.42], [-1.53, 2.65, 17.04], [-6.12, -1.77, 17.67], [-1.53, 2.65, 18.91], [-6.12, -1.77, 19.54], [-1.53, 4.41, 20.16], [-6.12, -1.77, 21.41], [-1.54, 4.42, 22.05], [-1.54, 2.63, 22.66], [-1.57, 4.38, 23.96], [-1.52, 2.63, 24.54], [-6.11, -1.83, 24.94], [-1.53, 6.18, 6.59], [-1.53, -0.88, 7.06], [-6.12, 0.0, 7.68], [-1.53, -0.88, 8.94], [-3.06, 5.3, 9.57], [-1.53, 6.18, 10.18], [-3.06, 5.3, 11.42], [-1.53, 6.18, 12.05], [-1.53, -0.88, 12.67], [-1.53, 6.18, 13.92], [-1.53, -0.88, 14.54], [-3.06, 5.3, 15.17], [-1.53, -0.88, 16.42], [-3.06, 5.3, 17.04], [-1.53, 6.18, 17.67], [-3.06, 5.3, 18.91], [-1.53, 6.18, 19.54], [-1.53, -0.88, 20.16], [-1.53, 6.18, 21.41], [-1.52, -0.88, 22.05], [-3.06, 5.32, 22.64], [-1.54, -0.82, 23.96], [-3.08, 5.33, 24.6], [-1.53, 6.18, 24.99], [-4.59, 3.52, 49.48], [-5.33, 1.38, 48.45], [-4.54, -2.71, 48.46], [-1.53, 0.0, 48.62], [-2.38, 3.96, 48.45], [-2.94, 1.63, 47.44], [-3.77, 5.92, 47.44], [-7.06, 3.04, 47.44], [-6.12, -0.9, 47.7], [-3.05, 1.77, 44.94], [-3.82, 5.75, 44.94], [-6.88, 3.1, 44.94], [-6.11, -0.88, 45.11], [-0.76, 2.22, 44.06], [-1.53, 6.19, 44.06], [-4.58, 3.54, 44.06], [-3.82, -0.43, 44.06], [-0.76, 2.22, 41.54], [-1.53, 6.19, 41.54], [-4.58, 3.54, 41.54], [-3.82, -0.43, 41.54], [-4.58, -2.64, 40.6], [-5.35, 1.33, 40.6], [-2.29, 3.98, 40.6], [-1.53, 0.01, 40.6], [-4.58, -2.64, 38.08], [-5.35, 1.33, 38.08], [-2.29, 3.98, 38.08], [-1.53, 0.01, 38.08], [-3.82, 5.75, 37.14], [-3.06, 1.77, 37.14], [-6.11, -0.87, 37.14], [-6.88, 3.1, 37.14], [-3.82, 5.75, 34.62], [-3.06, 1.78, 34.62], [-6.11, -0.87, 34.62], [-6.88, 3.1, 34.62], [-1.53, 6.19, 33.68], [-0.76, 2.22, 33.68], [-3.82, -0.43, 33.68], [-4.58, 3.54, 33.68], [-1.53, 6.18, 31.09], [-0.78, 2.25, 31.18], [-3.78, -0.44, 31.18], [-4.62, 3.5, 31.18], [-5.3, 1.29, 30.21], [-4.58, -2.64, 30.3], [-1.52, 0.07, 30.21], [-2.35, 3.95, 30.21], [-5.05, 1.39, 27.67], [-4.58, -2.64, 27.79], [-1.72, 0.23, 27.67], [-2.39, 3.67, 27.67], [-3.63, 5.76, 27.29], [-6.95, 2.93, 27.3], [-6.23, -0.73, 27.29]], "largest_force_eV_per_A": 0.051}, "notes_on_the_results": {"warnings": ["The slab of CdS carries a field, by which its levels are put 0.37 eV lower at the interface than in its middle. The values are less sure for that.", "CdS's bare levels, and so the dipole, are those of its partly filled plane, and may be far from a real surface's. So may the line-up, where the crystals hardly bond.", "In r²SCAN's narrower gaps the two crystals' bands overlap, so charge that passes between them may make the offsets too small."]}, "run_times": ["structure search with the learned potential PET-MAD and D3 (224 atoms): 611 s on 16 vCPUs (AMD EPYC).", "r²SCAN+rVV10 potentials and edges of a bulk crystal in our DFT code, 2 runs (2 to 3 atoms): 4 to 13 s each on 16 vCPUs (AMD EPYC, Intel Xeon).", "HSE06 band edges of a bulk crystal in our DFT code, 2 runs (2 to 3 atoms): 5 to 7 s each on 16 vCPUs (AMD EPYC, Intel Xeon).", "r²SCAN+rVV10 relaxation of a slab in our DFT code, 5 runs (56 to 224 atoms): 19 to 545 s each on 16 vCPUs (AMD EPYC, Intel Xeon).", "r²SCAN+rVV10 single point of a slab in our DFT code, 5 runs (56 to 224 atoms): 41 to 372 s each on 16 vCPUs (AMD EPYC, Intel Xeon)."]}